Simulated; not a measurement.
{"formula": "GaSnCl3", "space_group": "R-3", "property": "Bader charges", "method": {"name": "r²SCAN+rVV10, with Bader's analysis of the density", "program": "our DFT code", "known_error": "In our tests on over 100 crystals, our DFT code's and VASP's mean charges of an element differed by 0.01 e in the median, and by about 0.3 e at most, in perchlorates, where our DFT code's match a calculation with all the electrons."}, "notes": ["A Bader charge is not an oxidation state: in a salt it's usually smaller, and in an alloy it also counts how the atoms share the space.", "Our own script averages the atoms' charges, and gives any maximum of the density on a bond between two like atoms of a non-metal or metalloid to those atoms.", "The values leave out spin–orbit coupling.", "The remaining notes are on the crystal's structure and ground state.", "The gap of a halide in r²SCAN+rVV10 is typically 25 to 35% too narrow, by our tests."], "caution": "The crystal's structure or ground state is in some doubt; see the notes after the results.", "structure": {"cell": {"a": 8.015, "c": 15.082}, "sites": [["Ga", "6c", 0, 0, 0.1135], ["Sn", "6c", 0, 0, 0.3606], ["Cl", "18f", 0.0008, 0.2509, 0.7498]], "relaxed_in": "r²SCAN+rVV10", "starting_structure": "a guess, made by putting other elements into another crystal's structure, and relaxing or resizing it with learned potentials"}, "values": {"mean_charges_e": {"Ga": 0.74, "Sn": 1.31, "Cl": -0.68}, "mean_basin_volumes_Å3": {"Ga": 24.0, "Sn": 26.1, "Cl": 29.9}}, "ground_state": {"method": "r²SCAN+rVV10", "program": "our DFT code", "energy_above_hull_meV_per_atom": 109, "magnetic_order": "none"}, "notes_on_the_results": {"notes": ["The remaining notes are on the crystal's structure and ground state.", "The crystal's relaxation moved far from the starting structure."]}, "run_times": {"this_property": ["Our DFT code, r²SCAN+rVV10 single point with Bader charges (10 atoms, 162 k-points): 44 s on 4 vCPUs (Intel Xeon)."]}}